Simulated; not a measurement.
{"property": "how strain changes a point defect's energies", "host": "wurtzite AlN", "formula": "AlN", "defect": "B on a site of Al paired with a vacancy of N", "symbol": "B_Al–v_N", "method": "Plane-wave PAW DFT, in a supercell of 300 sites with one k-point at Γ, Gaussian smearing of 0.01 eV and no symmetry, at 0 K and without vibrations, dispersion or spin–orbit coupling. Each charge starts from its own lowest site, structure and spin, which a search of many sites, rebonded shapes and random moves had found in r²SCAN and HSE06, without strain and with an older build. HSE06 relaxed the atoms to 0.005 eV/Å without strain, and to 0.01 at each strain of the series. DD-r²SCAN and r²SCAN each moved the atoms again, without strain. Each method has its own lattice and elastic constants, and its cutoff's middle is 510 eV in HSE06, 570 eV in DD-r²SCAN and 570 eV in r²SCAN. DD-r²SCAN is a dielectric-dependent global hybrid on r²SCAN, whose 23.6% of exact exchange is the inverse of r²SCAN's optical permittivity. G₀W₀ gives only the slope of the host's gap, on r²SCAN's orbitals and lattice and among 6×6×2 k-points, and warned that its gap or screening isn't converged. Each relaxed cell was searched for lower electronic states, with an open shell's net spin held. A strained one starts from the unstrained structure and magnetic order, so another form may come lower under strain. Dipoles come from the stress less the perfect supercell's, averaged over the defect's own symmetry. Charged formation energies have Kumagai and Oba's correction, with r²SCAN's static permittivity and its slope in the strain. Their dipoles take the band edge's own slope, in place of the program's estimated offset.", "known_error": "Against measurements, and as a share of their mean size, HSE06 missed the volumes of 12 dopants in Si, Ge, GaAs and diamond by 20% on average, the pressure shifts of 16 levels in Si, Ge, GaAs and InP by 19%, and the traceless dipoles of 6 defects in Si and diamond by 26%, with every clear sign right. Most of those levels' shifts are largely the band's own. No other host was checked, and so no oxide or nitride.", "definitions": "Strain and stress are positive in tension. The conventional cell's a lies along x and its b in the plane of x and y, and tensors are listed as xx, yy, zz, yz, xz and xy. The elastic dipole is minus the formation energy's slope in the strain, with the atoms' chemical potentials fixed. The relaxation volume is that energy's slope in the pressure, where 1 Å³ is 6.24 meV/GPa. It's the crystal's change of volume at a fixed number of sites. An atom's listed neighbours are only its nearest, and may leave out bonds that are over about a tenth longer. So these volumes and the series leave out the new site that a vacancy's atom may take elsewhere, which its formation volume and enthalpy would include. A charged defect's values depend on where its electrons go, and have the Fermi level tied to the valence band's top unless they name the conduction band. Where a strain splits either edge, dipoles and slopes take its mean, while the series takes the highest valence state and the lowest conduction one. Under biaxial strain the crystal is a film on the named plane with a free face, and under uniaxial stress a bar along the named direction with free sides, both by linear elasticity. Slopes are for the printed orientation under each equivalent plane or direction. The series takes at each sign the one that lowers the energy most, as if the defect could turn. Each charge is oriented and turned by itself, so the difference of two charges' printed slopes needn't be a level's. The values hold only for the printed form and its copies under the host's symmetry. Any form on an unlike site or along an unlike bond (basal instead of along c, or the reverse) wasn't strained, though it can lie close in energy and have slopes of the other sign.", "notes": ["By the search it can also take the charge -3, +2 and +3, at which it wasn't strained."], "host_crystal": {"space_group": "P6_3mc", "a_b_c_Å": {"HSE06": [3.105, 3.105, 4.968], "DD-r²SCAN": [3.094, 3.094, 4.951], "r²SCAN": [3.107, 3.107, 4.979]}, "volume_per_atom_Å3": {"HSE06": 10.37, "DD-r²SCAN": 10.26, "r²SCAN": 10.41}, "bulk_modulus_GPa": {"HSE06": 212, "DD-r²SCAN": 220, "r²SCAN": 210}, "elastic_constants_in_HSE06_GPa": {"C11": 406, "C12": 140, "C13": 110, "C33": 381, "C44": 123, "C66": 133}, "band_gap_eV": {"HSE06": 5.62, "DD-r²SCAN": 6.79, "r²SCAN": 4.91}, "gap_under_pressure_meV_per_GPa": {"HSE06": 43.7, "DD-r²SCAN": 43.8, "r²SCAN": 42.1, "G₀W₀": 47.5}, "dipole_to_add_per_unit_charge_for_the_conduction_band_in_HSE06_eV": [12.2, 12.2, 4.4, 0.0, 0.0, 0.0]}, "states": [{"charge": 1, "net_spin_μB": 0, "structure_in_HSE06": {"point_group_within_0.1_Å": "m", "in_words": "One B has 3 N at 1.52 to 1.53 Å, and lies 0.51 Å from a site of Al, which in the perfect crystal has 4 neighbours at a mean 1.89 Å. A site of N, which in the perfect crystal has 4 neighbours at a mean 1.89 Å, is empty, with 3 Al at 1.85 to 1.89 Å and 1 B at 2.40 Å from its middle.", "nearest_atoms_Å": ["B 0.98 0.57 0.39", "N 0.65 0.37 1.86", "N 1.96 -0.40 -0.28", "N 0.64 1.90 -0.28", "Al -2.54 0.27 0.15", "Al -1.03 -2.33 0.15", "Al -1.03 -0.59 -2.27"]}, "elastic_dipole_eV": {"HSE06": [-10.0, -16.4, -7.9, 2.7, 4.6, 5.5], "DD-r²SCAN": [-10.1, -16.7, -8.2, 2.8, 4.8, 5.7], "r²SCAN": [-9.5, -15.9, -7.5, 2.7, 4.6, 5.5]}, "relaxation_volume_Å3": {"HSE06": -8.5, "DD-r²SCAN": -8.3, "r²SCAN": -8.2}, "relaxation_volume_with_the_Fermi_level_at_the_conduction_band_Å3": {"HSE06": -1.5, "DD-r²SCAN": -1.3, "r²SCAN": -1.5}, "slopes_of_the_formation_energy": {"meV_per_%_of_biaxial_strain": {"(0 0 1)": {"HSE06": 218, "DD-r²SCAN": 221, "r²SCAN": 212}}, "meV_per_%_of_strain_under_uniaxial_stress": {"[1 0 0], [1 1 0]": {"HSE06": 37, "DD-r²SCAN": 36, "r²SCAN": 35}, "[0 1 0]": {"HSE06": 159, "DD-r²SCAN": 164, "r²SCAN": 158}}}}, {"charge": 0, "net_spin_μB": 1, "structure_in_HSE06": {"point_group_within_0.04_Å": "m", "in_words": "One B has 3 N at 1.60 to 1.62 Å, and lies 0.31 Å from a site of Al, which in the perfect crystal has 4 neighbours at a mean 1.89 Å. A site of N, which in the perfect crystal has 4 neighbours at a mean 1.89 Å, is empty, with 3 Al at 1.79 to 1.85 Å and 1 B at 2.19 Å from its middle. The largest moments, in μB, are 0.38 on B.", "nearest_atoms_Å": ["B 0.89 0.52 0.37", "N 0.75 0.43 1.96", "N 2.09 -0.37 -0.27", "N 0.72 1.99 -0.27", "Al -2.41 0.29 0.14", "Al -0.95 -2.23 0.15", "Al -0.96 -0.55 -2.21"]}, "elastic_dipole_eV": {"HSE06": [-7.4, -13.9, -13.0, 3.1, 5.4, 5.7], "DD-r²SCAN": [-7.0, -13.8, -13.4, 3.1, 5.4, 5.9], "r²SCAN": [-6.9, -13.4, -12.7, 3.1, 5.3, 5.6]}, "relaxation_volume_Å3": {"HSE06": -8.7, "DD-r²SCAN": -8.4, "r²SCAN": -8.5}, "slopes_of_the_formation_energy": {"meV_per_%_of_biaxial_strain": {"(0 0 1)": {"HSE06": 138, "DD-r²SCAN": 133, "r²SCAN": 132}}, "meV_per_%_of_strain_under_uniaxial_stress": {"[1 0 0], [1 1 0]": {"HSE06": 7, "DD-r²SCAN": 4, "r²SCAN": 6}, "[0 1 0]": {"HSE06": 133, "DD-r²SCAN": 135, "r²SCAN": 131}}}}, {"charge": -1, "net_spin_μB": 0, "structure_in_HSE06": {"point_group_within_0.1_Å": "1", "in_words": "One B lies between the sites, with 2 N at 1.53 Å. A site of N, which in the perfect crystal has 4 neighbours at a mean 1.89 Å, is empty, with 3 Al at 1.72 to 1.83 Å from its middle. A site of Al, which in the perfect crystal has 4 neighbours at a mean 1.89 Å, is empty, with 2 N at 1.75 to 1.78 Å and 1 N at 2.04 Å from its middle. The host's other largest moves are Al by 0.30 Å.", "nearest_atoms_Å": ["B 0.12 0.67 0.47", "N 0.70 1.81 -0.37", "N 0.68 0.24 1.83", "Al -2.10 0.19 0.11", "Al -0.85 -2.52 -0.06", "Al -0.84 -0.88 -2.35", "N 2.40 -0.86 -0.55"]}, "Bader_charges_and_volumes_in_HSE06": "B +0.76 e and 8.4 Å³", "elastic_dipole_eV": {"HSE06": [0.0, 2.3, -12.2, 8.6, -1.2, -1.6], "DD-r²SCAN": [0.2, 2.6, -12.4, 8.9, -1.2, -1.5], "r²SCAN": [0.1, 2.2, -12.2, 8.6, -1.2, -1.5]}, "relaxation_volume_Å3": {"HSE06": -2.9, "DD-r²SCAN": -2.8, "r²SCAN": -3.0}, "relaxation_volume_with_the_Fermi_level_at_the_conduction_band_Å3": {"HSE06": -9.9, "DD-r²SCAN": -9.8, "r²SCAN": -9.7}, "slopes_of_the_formation_energy": {"meV_per_%_of_biaxial_strain": {"(0 0 1)": {"HSE06": -93, "DD-r²SCAN": -98, "r²SCAN": -91}}, "meV_per_%_of_strain_under_uniaxial_stress": {"[1 0 0]": {"HSE06": -18, "DD-r²SCAN": -19, "r²SCAN": -18}, "[1 1 0]": {"HSE06": -23, "DD-r²SCAN": -25, "r²SCAN": -22}, "[0 1 0]": {"HSE06": -58, "DD-r²SCAN": -59, "r²SCAN": -56}}}}], "levels": [{"transition": "(+1/0)", "above_the_valence_band_eV": {"HSE06": 4.63, "DD-r²SCAN": 5.11, "r²SCAN": 3.96}, "growth_of_its_distance_from_the_valence_band_meV_per_GPa": {"HSE06": -1, "DD-r²SCAN": -1, "r²SCAN": -2}, "growth_of_its_distance_from_the_conduction_band_meV_per_GPa": {"HSE06": 45, "DD-r²SCAN": 45, "r²SCAN": 44}}, {"transition": "(0/-1)", "above_the_valence_band_eV": {"HSE06": 4.76, "DD-r²SCAN": 5.4, "r²SCAN": 4.2}, "growth_of_its_distance_from_the_valence_band_meV_per_GPa": {"HSE06": 36, "DD-r²SCAN": 35, "r²SCAN": 34}, "growth_of_its_distance_from_the_conduction_band_meV_per_GPa": {"HSE06": 8, "DD-r²SCAN": 9, "r²SCAN": 8}}], "agreement_of_the_methods": "Each of the defect's volumes and slopes has 3 methods. Of the 17 that aren't close to zero, they agree on every sign, and their range is a median 5% of the largest size. They agree on the order of the charges' volumes.", "series_in_HSE06": {"hydrostatic_pressure": {"volume_change_%": [-1.5, 0.0, 1.5], "pressure_GPa": [3.27, 0.0, -3.08], "band_gap_eV": [5.761, 5.623, 5.485], "charge_+1": {"change_in_formation_energy_meV": [-175, 0, 161], "the_same_at_the_conduction_band_meV": [-37, 0, 23], "mean_distance_from_B_to_its_3_nearest_N_Å": [1.519, 1.525, 1.531], "mean_distance_from_an_empty_site_of_N_to_its_neighbours_Å": [1.976, 1.996, 2.015]}, "charge_0": {"change_in_formation_energy_meV": [-180, 0, 165], "mean_distance_from_B_to_its_3_nearest_N_Å": [1.605, 1.613, 1.62], "mean_distance_from_an_empty_site_of_N_to_its_neighbours_Å": [1.887, 1.906, 1.926]}, "charge_-1": {"change_in_formation_energy_meV": [-68, 0, 50], "mean_distance_from_B_to_its_2_nearest_N_Å": [1.529, 1.533, 1.538], "mean_distance_from_an_empty_site_of_N_to_its_neighbours_less_any_that_has_left_its_site_Å": [1.763, 1.78, 1.798]}, "(+1/0)_above_the_valence_band_eV": [4.622, 4.628, 4.632], "(0/-1)_above_the_valence_band_eV": [4.87, 4.758, 4.643]}, "biaxial_strain_on_(0 0 1)": {"strain_%": [-2.0, -1.0, 0.0, 1.0, 2.0], "stress_GPa": [-10.51, -5.05, 0.0, 4.65, 8.92], "volume_change_per_unit_strain": 1.42, "band_gap_eV": [6.014, 5.84, 5.623, 5.405, 5.189], "rise_of_the_valence_top_beyond_its_mean_slope_meV": [28, -2, 0, -4, -15], "charge_+1": {"change_in_formation_energy_meV": [-460, -233, 0, 201, 370], "the_same_at_the_conduction_band_meV": [-68, -16, 0, -17, -63], "mean_distance_from_B_to_its_3_nearest_N_Å": [1.517, 1.521, 1.525, 1.529, 1.533], "mean_distance_from_an_empty_site_of_N_to_its_neighbours_Å": [1.955, 1.975, 1.996, 2.016, 2.037]}, "charge_0": {"change_in_formation_energy_meV": [-362, -158, 0, 120, 211], "mean_distance_from_B_to_its_3_nearest_N_Å": [1.591, 1.603, 1.613, 1.62, 1.626], "mean_distance_from_an_empty_site_of_N_to_its_neighbours_Å": [1.872, 1.889, 1.906, 1.925, 1.943]}, "charge_-1": {"change_in_formation_energy_meV": [68, 74, 0, -109, -249], "mean_distance_from_B_to_its_2_nearest_N_Å": [1.532, 1.532, 1.533, 1.534, 1.533], "mean_distance_from_an_empty_site_of_N_to_its_neighbours_less_any_that_has_left_its_site_Å": [1.749, 1.766, 1.78, 1.795, 1.809]}, "(+1/0)_above_the_valence_band_eV": [4.726, 4.703, 4.628, 4.547, 4.468], "(0/-1)_above_the_valence_band_eV": [5.188, 4.989, 4.758, 4.529, 4.299], "notes": ["At +1% and +2%, the two levels of the charge 0 are in reverse order, so it isn't stable at any Fermi level there."]}, "uniaxial_stress_along_[1 0 0]_unless_another_is_named": {"strain_%": [-1.0, 0.0, 1.0], "stress_GPa": [-3.53, 0.0, 3.35], "volume_change_per_unit_strain": 0.51, "band_gap_eV": [5.698, 5.623, 5.544], "charge_+1": {"direction": ["[0 1 0]", null, "[1 0 0]"], "change_in_formation_energy_meV": [-163, 0, 32], "the_same_at_the_conduction_band_meV": [-88, 0, -47], "mean_distance_from_B_to_its_3_nearest_N_Å": [1.522, 1.525, 1.525], "mean_distance_from_an_empty_site_of_N_to_its_neighbours_Å": [1.991, 1.996, 2.004]}, "charge_0": {"direction": ["[0 1 0]", null, "[1 0 0]"], "change_in_formation_energy_meV": [-137, 0, -2], "mean_distance_from_B_to_its_3_nearest_N_Å": [1.608, 1.613, 1.614], "mean_distance_from_an_empty_site_of_N_to_its_neighbours_Å": [1.902, 1.906, 1.914]}, "charge_-1": {"direction": ["[1 0 0]", null, "[0 1 0]"], "change_in_formation_energy_meV": [11, 0, -66], "mean_distance_from_B_to_its_2_nearest_N_Å": [1.534, 1.533, 1.534], "mean_distance_from_an_empty_site_of_N_to_its_neighbours_less_any_that_has_left_its_site_Å": [1.776, 1.78, 1.791]}, "(+1/0)_above_the_valence_band_eV": [4.654, 4.628, 4.594], "(0/-1)_above_the_valence_band_eV": [4.906, 4.758, 4.694]}}, "run_times": ["HSE06 relaxation and search for lower states of the perfect supercell, in the DFT code (300 atoms): 30 s on one H100.", "HSE06 relaxation and search for lower states, in the DFT code, 3 runs (299 atoms): 27 to 41 s each on one H200.", "HSE06 relaxations and searches for lower states under strain of the perfect supercell, in the DFT code, 4 runs (300 atoms): 50 to 97 s each on one H200.", "HSE06 relaxations and searches for lower states under strain, in the DFT code, 3 runs (299 atoms): 175 to 230 s each on one H200.", "DD-r²SCAN relaxation and search for lower states of the perfect supercell, in the DFT code (300 atoms): 43 s on one H200.", "DD-r²SCAN relaxation and search for lower states, in the DFT code, 3 runs (299 atoms): 39 to 50 s each on one H200.", "r²SCAN relaxation and search for lower states of the perfect supercell, in the DFT code (300 atoms): 66 s on 16 vCPUs (AMD EPYC).", "r²SCAN relaxation and search for lower states, in the DFT code, 3 runs (299 atoms): 97 to 161 s each on 16 vCPUs (AMD EPYC)."]}